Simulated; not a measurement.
{"material": "I4₁/amd YSi₂(101) on I4/mmm Tb₂O₂Te(102)", "family": "metals on semiconductors and insulators", "design": {"substrate": "Tb2O2Te", "film": "YSi2", "fit": 1}, "method": "One abrupt interface between two stoichiometric slabs in vacuum, at 0 K, with the film strained to the substrate. Indices are on the axes of each space group's standard setting. Each crystal was relaxed beforehand in r²SCAN+rVV10 in VASP. The learned potential PET-MAD ranked its faces and endings, and with D3 chose the arrangement, and but for magnetic metals and some other magnets set the film's thinning and inner displacements and each slab's far face, which DFT holds as they are. r²SCAN+rVV10 in our DFT code (PAW, 480 eV, dipole correction) relaxed up to 6 Å on each side of the interface, and the same atoms of each slab alone, for up to three pairs of endings. The values are those of the pair with the highest work of separation less the cost of its two cuts, which is the potential's less what the bare slabs gain in DFT. Band edges are those of the unstrained bulk crystals in HSE06, plus any spin–orbit shift from r²SCAN in VASP, lined up by the atoms' potentials in each slab's middle, and followed to the interface along any field there.", "check_against_measurements": {"summary": "The barriers were compared with published measurements on 249 pairs, whatever face was measured and with a pair's two barriers related by its measured gap, and were 0.45 eV off for electrons and 0.53 for holes (root mean square), with the largest misses on wide gaps. Their differences between two substrates under one metal beat predicting none, though for electrons only narrowly without the gaps of over 5 eV, but those between two metals on one substrate didn't: they were 0.44 eV off against 0.38, though 70% of those measured at 0.2 eV or more had the right sign. The works were compared with those of 62 pairs, mostly from liquid drops on ceramics or glass and then raised by 28% (the median by which the solid metals' calculated surface energies exceed their liquids' measured surface tensions), and were 0.76 J/m² too high on average, most of all on nitrides, SiC and diamond, and their differences were worse than predicting none (1.04 against 0.54 J/m²). The dipole is unchecked. Where two metals' barriers were calculated to differ by 0.65 eV or more, the measured difference was typically a third of that, so a ranking of metals is the calculation's, and may not hold in real contacts. The 25 electron barriers that were calculated at 0.6 eV or less, with 1.5 eV or more for holes, were 0.5 eV too low on average. About a fifth of the library was added after this comparison: most of its magnets, ordered alloys and semimetals, every crystal of over 24 atoms, and those with Pr, Nd or a noble gas. Eleven electron barriers with those metals, seven of them Cr's, were then 0.77 eV off, or 0.43 without Cr on BN, which was 2.2 eV too low. Three more were stopped unfinished.", "properties": {"electron barrier": {"bar": "missed, with an error in a change of substrate of 0.63 eV, against a bar of 0.40 and 1.31 for predicting no change", "least_change_taken_as_resolved": "0.65 eV"}, "hole barrier": {"bar": "missed, with an error in a change of substrate of 0.80 eV, against a bar of 0.40 and 1.71 for predicting no change", "least_change_taken_as_resolved": "0.8 eV"}}, "failed": {"a barrier's change between two metals on one substrate": "an error of 0.44 eV, against a bar of 0.40 and 0.38 for predicting no change", "work of separation": "an error in a change of 1.04 J/m², against a bar of 0.45 and 0.54 for predicting no change"}}, "known_limit": "Against measurements of liquid metals on crystals with a gap, this method's works of separation did worse than predicting no change. They are those of ideal, clean faces, and can be many times the measured ones, above all on diamond, SiC and nitrides. Where our DFT code holds a lanthanide's 4f shell in the core, it uses pslibrary's PAW files with an added f projector. That projector was set by agreement with VASP, so a repeat in VASP isn't wholly independent.", "warnings": ["The 4f electrons of Tb are held in the core, as for a trivalent atom, by pslibrary's PAW files with an added f projector that was set by agreement with VASP.", "Nothing tests how far the two crystals would react in time, or whether this interface could be grown. Other faces, endings or oxygen contents can give very different values."], "caution": "Some of these results are doubtful; see the notes after them.", "substrate": {"formula": "Tb2O2Te", "space_group": "I4/mmm", "lattice_lengths_A": [3.917, 3.917, 12.436], "face": "(102)", "cells_in_the_ending": 1, "outer_planes_before_relaxing": "Tb, O₂Te at 0.6 Å, Tb at 1.2 Å, Tb at 1.7 Å", "on_the_relaxed_bare_face": "each element's outermost atom lies at a depth of 0.0 Å for Tb, 0.3 Å for O and 0.4 Å for Te", "hse06_gap_eV": 1.76, "r2scan_rvv10_gap_without_spin_orbit_coupling_eV": 1.54, "spin_orbit_coupling_included": true, "bare_ionisation_energy_eV": 3.89, "bare_electron_affinity_eV": 2.13}, "film": {"formula": "YSi2", "space_group": "I4_1/amd", "lattice_lengths_A": [3.953, 3.953, 14.593], "face": "(101)", "cells_in_the_ending": 1, "outer_planes_before_relaxing": "Y, Si at 0.6 Å, Si at 1.3 Å, Si at 1.6 Å", "on_the_relaxed_bare_face": "each element's outermost atom lies at a depth of 0.0 Å for Y and 0.2 Å for Si", "note": "The lattice lengths are the unstrained crystal's, and the bare levels the strained film's.", "bare_work_function_eV": 2.8}, "fit": "2 cells of YSi₂(101) on 1 of Tb₂O₂Te(102), with [010] along [010], in 57.6 Å² and 118 atoms; the film is strained by −0.9% and −2.8% in the plane and +2.3% along its normal", "values": {"electron_barrier_eV": 0.23, "hole_barrier_eV": 1.54, "work_of_separation_J_per_m2": 1.2, "shortest_distance_across_A": 1.84, "interface_dipole_eV": 0.44}, "standard_errors": {}, "definitions": {"electron_barrier_eV": "The substrate's conduction edge less the Fermi level.", "hole_barrier_eV": "The Fermi level less the substrate's valence edge.", "work_of_separation_J_per_m2": "The energy to part the interface into two relaxed slabs, with the film still strained.", "shortest_distance_across_A": "The shortest distance between an atom of the substrate and one of the film.", "interface_dipole_eV": "How far joining raises the film's levels against the substrate's, from where a common vacuum level puts them."}, "search": ["the learned potential PET-MAD, with D3's dispersion, relaxed 48 placings of 3 pairs of endings, and has a work of separation of 1.36 J/m² for this one", "Tb₂O₂Te ends, before relaxing and in one cell of its face, in Tb, O₂Te at 0.6 Å, Tb at 1.2 Å, Tb at 1.7 Å", "YSi₂ ends, before relaxing and in one cell of its face, in Y, Si at 0.6 Å, Si at 1.3 Å, Si at 1.6 Å", "the potential has no spin, and was given Y in place of Tb"], "other_endings": ["in the same DFT with YSi₂ ending in Si, Y at 0.6 Å, Y at 1.6 Å, Si at 2.2 Å, which ranks 0.09 J/m² behind: electron barrier 0.86 eV, hole barrier 0.91 eV, dipole +0.68 eV and work of separation 1.00 J/m², with a bare work function of 3.67 eV for YSi₂ and Y–O nearest across (its joined cell's furthest atom, of Si, moved 1.61 Å; less sure, for a rearranged joined cell)", "in the same DFT with YSi₂ ending in Si, Si at 0.3 Å, Si at 1.0 Å, Y at 1.6 Å, which ranks 0.45 J/m² behind: electron barrier 1.32 eV, hole barrier 0.45 eV, dipole +1.34 eV and work of separation 0.68 J/m², with a bare work function of 4.79 eV for YSi₂ and Si–Te nearest across (its joined cell's furthest atom, of Te, moved 0.66 Å)"], "bonding": "shortest distance across 1.84 Å (Si–O, the film's atom first); contacts within 1.17 times their covalent radii and 0.7 Å of both atoms' shortest: Si–O 1.7 per nm² at 1.84 Å, Y–O 1.7 per nm² at 2.30 Å, Si–Tb 6.9 per nm² at 2.93–3.40 Å, Y–Te 3.5 per nm² at 3.18–3.19 Å, Y–Tb 1.7 per nm² at 3.46 Å", "structure": {"cell_A": [[3.917, 0.0, 0.0], [0.0, 14.698, 0.0], [0.0, 0.0, 51.2]], "symbols": "Tb O O Te Tb Tb O O Te Tb Tb O O Te Tb Tb O O Te Tb Tb O O Te Tb Tb O O Te Tb Tb O O Te Tb Tb O O Te Tb Tb O O Te Tb Tb O O Te Tb Tb O O Te Tb Tb O O Te Tb Tb O O Te Tb Tb O O Te Tb Y Si Si Si Si Y Y Si Si Si Si Y Y Si Si Si Si Y Y Si Si Si Si Y Y Si Si Si Si Y Y Si Si Si Si Y Y Si Si Si Si Y Y Si Si Si Si Y", "substrate_atoms": 70, "positions_from_the_learned_potential_A": [[3.92, 8.6, 6.6], [1.96, 2.41, 7.05], [1.96, 9.52, 6.85], [1.95, 6.06, 6.95], [3.92, 3.32, 7.59], [1.96, 0.51, 8.23], [3.92, 8.83, 8.68], [3.92, 1.44, 8.71], [3.91, 12.56, 8.6], [1.96, 9.8, 9.12], [3.92, 6.85, 9.75], [1.96, 0.5, 10.39], [1.96, 7.82, 10.29], [1.96, 4.13, 10.28], [3.92, 1.39, 10.97], [1.96, 13.17, 11.36], [0.0, 6.76, 11.95], [-0.0, 14.11, 11.95], [0.0, 10.44, 11.95], [1.96, 7.69, 12.53], [3.92, 4.79, 13.02], [1.96, 13.07, 13.6], [1.96, 5.72, 13.6], [1.96, 2.05, 13.6], [0.0, 14.0, 14.19], [1.96, 11.1, 14.68], [0.0, 4.68, 15.26], [-0.0, 12.03, 15.26], [-0.0, 8.35, 15.26], [1.96, 5.6, 15.84], [3.92, 2.71, 16.33], [1.96, 10.98, 16.92], [1.96, 3.63, 16.92], [1.96, 14.66, 16.92], [0.0, 11.91, 17.5], [1.96, 9.01, 17.99], [0.0, 2.59, 18.57], [-0.0, 9.94, 18.57], [-0.0, 6.26, 18.57], [1.96, 3.52, 19.16], [3.92, 0.62, 19.65], [1.96, 8.89, 20.23], [1.96, 1.55, 20.23], [1.96, 12.57, 20.23], [0.0, 9.82, 20.82], [1.96, 6.92, 21.3], [0.0, 0.5, 21.89], [-0.0, 7.85, 21.89], [-0.0, 4.18, 21.89], [1.96, 1.43, 22.47], [3.92, 13.23, 22.96], [1.96, 6.81, 23.55], [1.96, 14.16, 23.55], [1.96, 10.48, 23.55], [3.92, 7.73, 24.09], [1.96, 4.88, 24.63], [0.0, 13.09, 25.17], [0.0, 5.8, 25.25], [3.91, 2.12, 25.21], [1.96, 14.0, 25.72], [0.0, 11.08, 26.17], [1.96, 4.75, 26.9], [1.96, 11.99, 26.7], [1.96, 8.36, 27.03], [3.92, 5.68, 27.48], [1.96, 2.75, 27.78], [0.01, 10.95, 28.46], [0.0, 3.6, 28.48], [0.02, 14.6, 28.37], [1.96, 11.96, 28.88], [1.97, 0.39, 44.6], [1.97, 5.65, 44.37], [1.98, 3.34, 43.86], [0.02, 2.16, 43.3], [1.98, 7.21, 42.59], [0.02, 4.93, 42.02], [1.98, 1.57, 41.01], [1.97, 6.61, 40.37], [1.98, 4.37, 39.75], [0.02, 3.17, 39.4], [0.02, 0.92, 38.75], [0.02, 5.99, 38.11], [1.98, 2.56, 37.14], [0.02, 0.28, 36.5], [1.98, 5.38, 35.85], [0.02, 4.21, 35.53], [0.02, 1.99, 34.9], [0.02, 6.99, 34.18], [1.98, 3.71, 33.22], [0.02, 1.55, 32.62], [1.98, 6.39, 30.52], [0.03, 5.19, 31.37], [0.01, 3.06, 30.23], [1.98, 0.76, 30.68], [0.01, 7.74, 44.6], [0.01, 12.99, 44.37], [0.02, 10.69, 43.86], [1.98, 9.51, 43.3], [0.02, 14.56, 42.59], [1.97, 12.27, 42.02], [0.02, 8.92, 41.01], [0.02, 13.96, 40.37], [0.02, 11.72, 39.75], [1.98, 10.52, 39.4], [1.98, 8.27, 38.75], [1.98, 13.34, 38.11], [0.02, 9.91, 37.14], [1.98, 7.63, 36.5], [0.02, 12.73, 35.85], [1.98, 11.49, 35.53], [1.98, 9.2, 34.75], [1.98, 14.44, 34.37], [0.01, 10.83, 33.32], [1.98, 8.22, 32.25], [0.02, 13.88, 32.29], [1.98, 12.68, 31.76], [1.97, 10.33, 31.22], [0.01, 9.01, 29.66]], "relaxed_positions_A": [[3.92, 8.6, 6.6], [1.96, 2.41, 7.05], [1.96, 9.52, 6.85], [1.95, 6.06, 6.95], [3.92, 3.32, 7.59], [1.96, 0.51, 8.23], [3.92, 8.83, 8.68], [3.92, 1.44, 8.71], [3.91, 12.56, 8.6], [1.96, 9.8, 9.12], [3.92, 6.85, 9.75], [1.96, 0.5, 10.39], [1.96, 7.82, 10.29], [1.96, 4.13, 10.28], [3.92, 1.39, 10.97], [1.96, 13.17, 11.36], [0.0, 6.76, 11.95], [0.0, 14.11, 11.95], [0.0, 10.44, 11.95], [1.96, 7.69, 12.53], [3.92, 4.79, 13.02], [1.96, 13.07, 13.6], [1.96, 5.72, 13.6], [1.96, 2.05, 13.6], [0.0, 14.0, 14.19], [1.96, 11.1, 14.68], [0.0, 4.68, 15.26], [0.0, 12.03, 15.26], [0.0, 8.35, 15.26], [1.96, 5.6, 15.84], [3.92, 2.71, 16.33], [1.96, 10.98, 16.92], [1.96, 3.63, 16.92], [1.96, 14.66, 16.92], [0.0, 11.91, 17.5], [1.96, 9.01, 17.99], [0.0, 2.59, 18.57], [0.0, 9.94, 18.57], [0.0, 6.26, 18.57], [1.96, 3.52, 19.16], [3.92, 0.62, 19.65], [1.96, 8.89, 20.23], [1.96, 1.55, 20.23], [1.96, 12.57, 20.23], [0.0, 9.82, 20.82], [1.96, 6.92, 21.3], [0.0, 0.5, 21.89], [0.0, 7.85, 21.89], [0.0, 4.18, 21.89], [1.96, 1.43, 22.47], [3.92, 13.23, 22.96], [1.96, 6.81, 23.55], [1.96, 14.16, 23.55], [1.96, 10.48, 23.55], [3.92, 7.74, 24.14], [1.96, 4.86, 24.65], [0.0, 13.04, 25.18], [0.0, 5.79, 25.26], [3.92, 2.09, 25.19], [1.96, 13.95, 25.77], [0.0, 11.04, 26.28], [1.96, 4.73, 26.9], [1.96, 11.97, 26.79], [1.95, 8.36, 26.99], [3.92, 5.69, 27.54], [1.96, 2.73, 27.78], [0.0, 10.89, 28.56], [0.0, 3.58, 28.47], [0.01, 14.57, 28.36], [1.96, 11.9, 29.02], [1.97, 0.64, 44.65], [1.96, 5.9, 44.42], [1.97, 3.59, 43.91], [0.01, 2.41, 43.35], [1.97, 7.46, 42.64], [0.01, 5.18, 42.07], [1.97, 1.82, 41.06], [1.97, 6.86, 40.42], [1.97, 4.63, 39.8], [0.01, 3.43, 39.45], [0.01, 1.17, 38.8], [0.01, 6.24, 38.16], [1.97, 2.82, 37.19], [0.01, 0.53, 36.55], [1.97, 5.63, 35.9], [0.01, 4.43, 35.48], [0.01, 2.19, 34.94], [0.01, 7.25, 34.21], [1.97, 3.86, 33.22], [0.01, 1.72, 32.64], [1.98, 6.25, 30.26], [0.02, 5.19, 31.28], [0.01, 3.05, 30.23], [1.97, 0.83, 30.68], [0.01, 7.99, 44.65], [0.01, 13.25, 44.42], [0.01, 10.94, 43.91], [1.97, 9.76, 43.35], [0.01, 14.81, 42.64], [1.97, 12.53, 42.07], [0.01, 9.17, 41.06], [0.01, 14.21, 40.42], [0.01, 11.97, 39.8], [1.97, 10.78, 39.45], [1.97, 8.52, 38.8], [1.97, 13.59, 38.16], [0.01, 10.17, 37.19], [1.97, 7.88, 36.55], [0.01, 12.98, 35.9], [1.97, 11.7, 35.62], [1.97, 9.44, 34.76], [1.97, 14.61, 34.37], [0.01, 11.24, 33.41], [1.97, 7.95, 32.03], [0.01, 14.1, 32.24], [1.97, 12.84, 31.8], [1.97, 10.26, 31.45], [0.01, 8.98, 29.85]], "largest_force_eV_per_A": 0.045}, "notes_on_the_results": {"warnings": ["The joined cell has rearranged, moving an atom of Si in YSi₂ by 1.8 Å, and another search could end elsewhere."]}, "run_times": ["structure search with the learned potential PET-MAD and D3 (118 atoms): 231 s on 16 vCPUs (AMD EPYC).", "r²SCAN+rVV10 potentials and edges of a bulk crystal in our DFT code (5 atoms): 7 s on 16 vCPUs (AMD EPYC).", "HSE06 band edges of a bulk crystal in our DFT code (5 atoms): 41 s on 16 vCPUs (AMD EPYC).", "r²SCAN+rVV10 relaxation of a slab in our DFT code, 7 runs (48 to 118 atoms): 63 to 372 s each on 16 vCPUs (AMD EPYC).", "r²SCAN+rVV10 single point of a slab in our DFT code, 7 runs (48 to 118 atoms): 22 to 207 s each on 16 vCPUs (AMD EPYC, Intel Xeon)."]}